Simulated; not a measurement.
{"formula": "NiTiS2", "space_group": "Pnma", "property": "orbital make-up of the electronic states", "method": {"name": "r²SCAN, with Löwdin's projections of the states", "program": "our DFT code", "known_error": "In our tests on 61 crystals, our DFT code and VASP agreed within 0.05 eV on a centre and 1 point on a share nine times in ten, but another choice of orbitals often changes a share by 10 to 60% of itself, and typically moves a centre by 0.1 eV, or by 0.3 for an early metal's d and 0.7 for a metal's p."}, "notes": ["Our DFT code projects the states on free atoms' orbitals, made orthogonal by Löwdin's method, and our own script averages over energy, so counts and shares are approximate.", "A shell's centre is the mean energy of the middle 80% of its filled states, over all its element's atoms, and its marks are the means around their 10% and 90% points. Its count includes its share of the bonds, so a formally empty shell has one too.", "Energies are from the Fermi level, and states are counted down to −12 eV, or −17 for Ti 3d and S 3p. A shell may have gaps between its marks, so its centre is a mean and needn't be a level. Weight in a distant band can pull a mark far out, and the centre too.", "Densities of states are of both spins, and are converged to about 5%, except beside narrow peaks and in dips. Those at the Fermi level are averaged over about 0.1 eV, so beside a steep edge they take in its tail.", "The rest of the states lies in shells that aren't named, such as most elements' outer s, or in no orbital, as between the atoms. Most metals' empty p shells aren't projected on, so their neighbours' counts and shares take in part of that weight."], "caution": "The crystal's structure or ground state is in some doubt; see the notes after the results.", "structure": {"cell": {"a": 12.103, "b": 3.533, "c": 5.719}, "sites": [["Ni", "4c", 0.0437, 0.25, 0.144], ["Ti", "4c", 0.3796, 0.25, 0.9768], ["S", "4c", 0.0521, 0.25, 0.7477], ["S", "4c", 0.2137, 0.25, 0.2655]], "relaxed_in": "r²SCAN", "starting_structure": "a guess, made by putting other elements into another crystal's structure, and relaxing or resizing it with learned potentials"}, "values": {"filled_shells": {"Ni 3d": {"electrons_per_atom": 8.8, "centre_eV": -2.2, "lower_mark_eV": -4.9, "upper_mark_eV": -0.8}, "Ti 3d": {"electrons_per_atom": 2.8, "centre_eV": -3.23, "lower_mark_eV": -8.2, "upper_mark_eV": -0.8}, "S 3p": {"electrons_per_atom": 4.6, "centre_eV": -4.96, "lower_mark_eV": -7.1, "upper_mark_eV": -2.0}}, "states_at_the_fermi_level_per_eV_per_atom": 0.037, "mean_states_per_eV_per_atom_in_ranges_from_the_fermi_level": {"−1.5 to 0 eV": 0.68, "−0.3 to 0 eV": 0.069, "0 to 0.3 eV": 0.26, "0 to 1.5 eV": 0.81}, "shares_at_the_fermi_level_percent": {"Ti 3d": 61, "Ni 3d": 22, "S 3p": 12, "the rest": 5}, "states_at_the_fermi_level_per_eV_per_atom_of_its_element": {"Ni 3d": 0.032, "Ti 3d": 0.091, "S 3p": 0.009}}, "ground_state": {"method": "r²SCAN", "program": "our DFT code", "energy_above_hull_meV_per_atom": 0, "magnetic_order": "none"}, "notes_on_the_results": {"notes": ["Within 1.5 eV of the Fermi level the density of states, per eV and atom and averaged over about 0.1 eV, is highest (1.23) at +1.45 eV. Within 1.5 eV of the Fermi level it is lowest (0.030) at −0.05 eV.", "The remaining notes are on the crystal's structure and ground state.", "The ground state's bands, in r²SCAN, touch or overlap only slightly, and that functional can close a real gap."]}, "run_times": {"this_property": ["Our DFT code, r²SCAN single point with density of states (16 atoms, 180 k-points, 1,368-point k-mesh for the density of states): 49 s on 16 vCPUs (AMD EPYC)."]}}